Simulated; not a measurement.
{"property": "nucleation of a metal on a surface: a small cluster, flat against heaped", "metal": "Mo", "atoms": 6, "substrate": "Ag(111)", "series": ["Mo clusters on Ag(111), by the number of atoms", "Clusters of 6 atoms on Ag(111), by the metal", "Clusters of 6 Mo atoms, by the substrate"], "slab": "The slab was cut from the bulk crystal, and its lowest 32 atoms are held. Its cell has 64 atoms.", "method": "Plane-wave PAW DFT, with a dipole correction, a 3×3 k-mesh and 0.15 eV of Gaussian smearing, from which the energies are extrapolated to none. r²SCAN+rVV10 (cutoff 450 eV) chose the structures. RPBE (420 eV) and PBEsol (420 eV) relaxed those again wherever they give a value, with no wider search. Each of these has its own lattice constant. In the DFT code each final energy had a search for lower electronic states with collinear spins, which doesn't try every magnetic order. There is no spin–orbit, zero-point or thermal term, and no vibrations were calculated. The free atom is in each method's lowest state, which needn't be the real atom's.", "search": "The learned potentials PET-MAD-S v1.6.0 and PET-OMat-S v1.0.0 (with D3) relaxed 200 random, grown and altered starts, and any that split or came within 4.3 Å of its periodic image was dropped. r²SCAN+rVV10 at 450 eV on a 2×2 k-mesh shifted off Γ began to relax 14 of their low structures, and went on with 4, of which 4 had the full settings. A potential also chose some of the relaxations' steps, but every structure here ends on DFT's own forces (at most 0.06 eV/Å, or 0.08 in the other relaxed methods).", "definitions": "A cluster is heaped if an atom sits on top of others, or stands over 1.2 Å above one and clearly further from the slab, so an upright one counts. Any other is called flat, and can be tilted, puckered or even three-dimensional. Either may be a saddle. One under which a bond of the slab has parted counts apart, as reacted. Reactions, alloying and defects weren't searched for. But for their difference, the energies are of the lower of flat and heaped, and a positive binding is a gain.", "known_errors": "This method missed our own marks against measurements. In r²SCAN+rVV10, dimers' binding on metals had a median error of 47% (0.09 eV; always guessing the measured median gives 34%), too strong in 6 of 14, with the right sign in 10 of 11 changes over 0.1 eV. Lone atoms' binding, nearly all on metals, had a median error of 26% (0.53 eV; always guessing the measured median gives 15%), too strong in 21 of 26, with the right sign in 48 of 62 changes over 0.1 eV. Whether the flat cluster of six is the lower gave the observed wetting in 50 of 59 pairs, and wrongly said 'wets' in 9 and 'does not wet' in 0, while guessing that metals alone are wetted gets 50. No nitride, silica or passivated face was among these. A search of twice the effort from another seed, on 25 random pairs of this sort, ended over 0.1 eV lower for 8 of 129 structures and as much higher for 1 (by at most 1.2 eV, or 11% of that one's binding against free atoms). It found 6 forms that the first hadn't, and missed 3. With a denser mesh (and a metal one layer thicker) or a wider sheet, the binding per atom of 12 clusters of four against free atoms moved by at most 0.09 eV (2%). Heaped less flat moved by at most 0.11 eV (10% of its mean size), but for one case whose new search missed the lowest heap, by 2.0 eV.", "doubts": ["Some of these results are doubtful; see the notes after them."], "energies_eV": {"heaped less flat, for the whole cluster (positive if flat is lower)": {"r²SCAN+rVV10": -0.1, "RPBE": -0.24, "PBEsol": -0.06}, "binding per atom, against lone adatoms": {"r²SCAN+rVV10": 1.71, "RPBE": 2.1, "PBEsol": 2.6}, "binding of the last atom, against a lone adatom": {"r²SCAN+rVV10": 2.34, "RPBE": 2.58, "PBEsol": 3.3}, "energy per atom over the bulk metal": {"r²SCAN+rVV10": 2.33, "RPBE": 2.11, "PBEsol": 2.28}, "binding per atom, against free atoms": {"r²SCAN+rVV10": 3.66, "RPBE": 3.54, "PBEsol": 4.84}, "binding against two clusters, of 4 and 2 atoms": {"r²SCAN+rVV10": 2.04, "RPBE": 2.23, "PBEsol": 2.38}, "binding against two clusters, of 3 and 3 atoms": {"r²SCAN+rVV10": 2.55, "RPBE": 2.47, "PBEsol": 2.47}}, "agreement_on_the_sign": {"heaped less flat, for the whole cluster (positive if flat is lower)": "all 3 methods agree", "binding per atom, against lone adatoms": "all 3 methods agree"}, "reacted_over_the_lowest_intact_in_r²SCAN+rVV10_eV": -0.44, "structures_in_r²SCAN+rVV10": {"surface_cell_ang": [[11.53, 0.0], [5.77, 9.99]], "flat": {"shape": "planar", "raised_atoms": 0, "distances_between_neighbours_ang": [2.14, 2.14, 2.37, 2.42, 2.45, 2.49, 2.54, 2.77, 2.79], "each_atom's_nearest_in_the_slab_ang": ["Ag 2.88, Ag 2.91, Ag 2.94", "Ag 2.77, Ag 2.86, Ag 3.15", "Ag 2.77, Ag 2.90, Ag 3.06", "Ag 2.86, Ag 2.87, Ag 3.09", "Ag 2.83, Ag 2.92, Ag 2.97", "Ag 2.80, Ag 2.82, Ag 3.17"], "heights_over_the_clean_slab's_highest_atom_but_H_ang": [2.34, 2.28, 2.33, 2.26, 2.31, 2.31], "largest_move_of_a_slab_atom_but_H_ang": 0.18, "bader_charge_e": 1.13, "atoms'_Hirshfeld_moments_muB": [-0.6, 1.0, 0.5, -0.6, -0.7, 0.5], "moment_of_the_cell_muB": 0.0, "work_function_eV": 3.89, "binding_within_the_cluster_lifted_off_and_frozen_eV": 13.09, "binding_of_that_frozen_cluster_to_the_slab_eV": 8.74, "distance_to_its_periodic_image_ang": 6.4, "atoms_from_its_middle_ang": ["Mo 0.84 2.34 0.03", "Mo 1.70 0.00 -0.03", "Mo -1.30 2.35 0.02", "Mo -0.67 0.01 -0.04", "Mo 0.79 -2.37 0.01", "Mo -1.35 -2.34 0.00"], "nearest_slab_atoms_ang": ["Ag 0.92 -1.01 -2.48", "Ag -0.41 1.53 -2.47", "Ag -0.46 -3.57 -2.35", "Ag -2.00 -0.96 -2.37", "Ag 2.48 1.57 -2.28", "Ag 0.98 4.09 -2.25", "Ag -1.89 4.07 -2.23", "Ag 2.42 -3.46 -2.22", "Ag -3.28 1.55 -2.17", "Ag 3.79 -0.93 -2.18", "Ag -3.33 -3.44 -2.21"]}, "heaped": {"shape": "three-dimensional", "raised_atoms": 1, "distances_between_neighbours_ang": [2.31, 2.31, 2.32, 2.32, 2.37, 2.37, 2.57, 2.68, 2.68, 2.69], "each_atom's_nearest_in_the_slab_ang": ["Ag 2.77, Ag 2.79, Ag 3.13", "Ag 3.83", "Ag 2.86, Ag 2.86", "Ag 2.85, Ag 2.86, Ag 3.03", "Ag 2.85, Ag 2.86, Ag 3.03", "Ag 2.77, Ag 2.79, Ag 3.13"], "heights_over_the_clean_slab's_highest_atom_but_H_ang": [2.25, 3.89, 2.32, 2.38, 2.38, 2.25], "largest_move_of_a_slab_atom_but_H_ang": 0.17, "bader_charge_e": 1.21, "atoms'_Hirshfeld_moments_muB": [-0.3, 0.2, 0.6, 0.6, 0.6, -0.3], "moment_of_the_cell_muB": 1.5, "work_function_eV": 3.69, "binding_within_the_cluster_lifted_off_and_frozen_eV": 13.17, "binding_of_that_frozen_cluster_to_the_slab_eV": 8.76, "distance_to_its_periodic_image_ang": 7.7, "atoms_from_its_middle_ang": ["Mo 0.38 -2.01 -0.33", "Mo 0.20 0.11 1.31", "Mo -1.69 -0.98 -0.26", "Mo 1.97 -0.34 -0.20", "Mo 0.69 1.88 -0.20", "Mo -1.55 1.33 -0.33"], "nearest_slab_atoms_ang": ["Ag -2.50 0.26 -2.70", "Ag -1.02 -2.30 -2.70", "Ag -0.90 2.85 -2.58", "Ag 2.02 -2.21 -2.58", "Ag 2.00 2.78 -2.57", "Ag 3.41 0.34 -2.57", "Ag 0.41 0.23 -2.52", "Ag -3.83 -2.22 -2.49"]}, "reacted": {"shape": "three-dimensional", "distances_between_neighbours_ang": [2.23, 2.36, 2.37, 2.39, 2.43, 2.48, 2.54, 2.54, 2.8, 2.85, 2.86, 2.98], "each_atom's_nearest_in_the_slab_ang": ["Ag 2.90, Ag 2.93, Ag 2.99", "Ag 4.35", "Ag 2.67, Ag 2.89, Ag 2.96", "Ag 2.92, Ag 2.98, Ag 2.99, Ag 3.02, Ag 3.05, Ag 3.17", "Ag 2.79, Ag 2.80", "Ag 2.78, Ag 2.78, Ag 3.10"], "heights_over_the_clean_slab's_highest_atom_but_H_ang": [2.43, 3.54, 2.12, 0.69, 2.2, 2.18], "slab_bonds_parted": {"Ag–Ag": 10}, "largest_move_of_a_slab_atom_but_H_ang": 2.89, "bader_charge_e": 1.4, "atoms'_Hirshfeld_moments_muB": [-0.6, 0.3, -0.8, 0.6, -0.6, 0.6], "moment_of_the_cell_muB": -0.6, "work_function_eV": 3.74, "distance_to_its_periodic_image_ang": 7.5, "atoms_from_its_middle_ang": ["Mo -0.33 1.67 0.23", "Mo -0.37 -0.41 1.35", "Mo -2.22 0.01 -0.07", "Mo -0.38 -0.52 -1.50", "Mo 1.43 -1.46 0.01", "Mo 1.88 0.71 -0.02"], "nearest_slab_atoms_ang": ["Ag -3.43 -0.64 -2.36", "Ag 1.01 2.03 -2.31", "Ag 2.53 -0.59 -2.39", "Ag 0.94 -3.11 -2.20", "Ag -3.05 2.77 0.04", "Ag -1.89 -2.97 -2.03", "Ag -1.90 1.93 -2.30", "Ag 3.86 1.93 -2.08", "Ag -0.45 1.05 -4.50", "Ag 0.94 -1.41 -4.51"]}}, "lone_adatom": {"binding_against_the_free_atom_eV": {"r²SCAN+rVV10": 1.94, "RPBE": 1.44, "PBEsol": 2.24}, "in_r²SCAN+rVV10": {"each_atom's_nearest_in_the_slab_ang": ["Ag 2.82, Ag 2.82, Ag 2.84"], "heights_over_the_clean_slab's_highest_atom_but_H_ang": [2.22], "largest_move_of_a_slab_atom_but_H_ang": 0.06, "bader_charge_e": 0.37, "atoms'_Hirshfeld_moments_muB": [4.7], "moment_of_the_cell_muB": 5.1, "work_function_eV": 3.97}}, "free_atom's_unpaired_electrons": {"r²SCAN+rVV10": 6.0, "RPBE": 6.0, "PBEsol": 6.0}, "bulk_metal_cohesive_energy_eV": {"r²SCAN+rVV10": 5.99, "RPBE": 5.65, "PBEsol": 7.12}, "clean_slab_in_r²SCAN+rVV10": {"work_function_eV": 4.53}, "other_runs": "Those of the lone adatom, the clean slab and the other references are in this pair's record of two atoms, and each smaller cluster's in its own.", "notes_on_the_results": {"doubts": ["With 4, 5 and 6 Mo a reacted structure lies lower in r²SCAN+rVV10, so the intact ones that the energies use are only metastable.", "The program questioned the state or energy of the heaped cluster of 5 in r²SCAN+rVV10 (reoriented_spins) and the flat cluster in r²SCAN+rVV10 (unconfirmed_state)."]}, "run_times": ["search for a cluster's structures on the learned potential PET-MAD-S v1.6.0 (70 atoms): 761 s on 8 vCPUs (AMD EPYC).", "search for a cluster's structures on the learned potential PET-OMat-S v1.0.0 (70 atoms): 379 s on 8 vCPUs (AMD EPYC).", "r²SCAN+rVV10 points of a first look at a cluster (first steps chosen on PET-MAD-S v1.6.0, corrected to them), in the DFT code, 8 runs (70 atoms): 371 to 1,260 s each on 8 vCPUs (AMD EPYC, Intel Xeon).", "r²SCAN+rVV10 points of a first look at a cluster (first steps chosen on PET-OMat-S v1.0.0, corrected to them), in the DFT code, 5 runs (70 atoms): 385 to 833 s each on 8 vCPUs (AMD EPYC, Intel Xeon).", "relaxation of a cluster on the slab, with no result as it ran out of memory: 2,537 s on 8 vCPUs (Intel Xeon).", "r²SCAN+rVV10 points of a first look at a cluster (first steps chosen on PET-MAD-S v1.6.0, corrected to them), in the DFT code (70 atoms): 698 s on 16 vCPUs (Intel Xeon).", "r²SCAN+rVV10 points that relax a cluster, with the search for lower states (first steps chosen on PET-OMat-S v1.0.0, corrected to them), in the DFT code, 4 runs (70 atoms): 1,550 to 4,368 s each on 16 vCPUs (AMD EPYC, Intel Xeon).", "RPBE points that relax a cluster, with the search for lower states (first steps chosen on PET-OMat-S v1.0.0, corrected to them), in the DFT code, 2 runs (70 atoms): 707 to 2,093 s each on 16 vCPUs (AMD EPYC).", "PBEsol points that relax a cluster, with the search for lower states (first steps chosen on PET-OMat-S v1.0.0, corrected to them), in the DFT code, 2 runs (70 atoms): 482 to 1,192 s each on 16 vCPUs (AMD EPYC, Intel Xeon).", "r²SCAN+rVV10 single points of a cluster lifted off its slab, with the search for lower states, in the DFT code, 2 runs (6 atoms): 169 to 274 s each on 8 vCPUs (AMD EPYC)."]}